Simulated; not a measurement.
{"property": "energy of slip along a plane", "host": "InN", "host_structure": "wurtzite", "slip": "slip by 1/3[1 -1 0 0] on (0 0 0 1), in the glide set", "condition": "10×10²⁰ free electrons per cm³", "series": ["The slip by 1/3[1 -1 0 0] on (0 0 0 1), in the glide set in wurtzite InN, by free carriers"], "definition": "It's the generalised stacking-fault energy: the excess over the perfect crystal, for each unit of area, as the crystal above a plane slips on that below. Its highest value is the unstable fault energy, and isn't a dislocation's Peierls barrier. On the straight path the atoms and the cell relax only along the normal. No atom relaxes along the vector, and the plane keeps its smallest cell, so a lower route may exist. Where the plane has unlike gaps between its layers of atoms, the curve is for one of them, which the structure shows. The carriers have a uniform background of opposite charge in place of dopants, in the neutral crystal's lattice. The smearing weakens their binding, and a deep level can draw only on the carriers of this short cell.", "method": "r²SCAN, with plane waves and PAW, in a leaning periodic cell of 16 atoms with no vacuum, and one slip plane in its 23 Å. The learned potential PET-MAD mapped 77 shifts, up to 0.7 Å to either side of the straight path, in the unstrained neutral crystal. It found no route over 4% lower, and r²SCAN's top fell by under 2% when it was shaken and freed sideways. The plane waves faded out smoothly about a cutoff of 510 eV, with Gaussian smearing of 0.1 eV, and energies are taken to zero width. It was relaxed on 10×10×1 k-points, and its energy is on 23×23×2. The DFT code's search for lower electronic states ran on each final structure, and included magnetic ones. HSE06, PBEsol and LDA repeated the highest points and the end as single points on r²SCAN's structures, at 480, 480 and 480 eV. The structures were scaled by 0.998 for PBEsol and 0.988 for LDA, which brings the pure host to that functional's own volume. HSE06 took the coarser mesh, and its energies add r²SCAN's change from that to the finer one. There is no spin–orbit coupling, and no vibration or temperature. Neighbours are listed out to 2.64 Å, or to 1.22 times the nearest one's distance if that is more.", "known_errors": "The energy of slip hasn't been checked against measurements. Cells half as long again moved six curves' tops by 0.3% on average. A search on a wider grid, with about four times the points, found no lower unbroken path for any of 20 curves drawn at random. The effect of strain or of carriers hasn't been checked against measurements.", "doubts": ["Some of these results are doubtful; see the notes after them."], "geometry_r2SCAN": {"vector_in_the_printed_cells_ang": [0.0, 2.048, 0.0], "its_length_ang": 2.048, "gap_between_the_atomic_planes_ang": 0.691}, "straight_path": {"highest_energy_mJ_per_m2": {"r2SCAN": 1439, "HSE06": 1443, "PBEsol": 1384, "LDA": 1473}, "agreement": "The methods agree on the sign. They span 89, or 6% of their mean size.", "its_share_of_the_vector": 0.5, "steepest_slope_r2SCAN_GPa": 22.57, "curve_r2SCAN": {"share_of_the_vector": [0.1, 0.2, 0.3, 0.4, 0.5, 0.6, 0.7, 0.8, 0.9, 1.0], "energy_mJ_per_m2": [239, 686, 1088, 1347, 1439, 1361, 1117, 732, 301, 70.0], "restoring_stress_GPa": [19.68, 22.0, 16.56, 8.68, 0.33, -7.98, -15.78, -21.2, -18.98, 0.0], "expansion_along_the_normal_ang": [0.04, 0.12, 0.19, 0.24, 0.26, 0.25, 0.21, 0.14, 0.07, 0.04], "shortest_distance_across_the_plane_ang": ["N–In 2.09", "N–In 2.05", "N–In 2.03", "N–In 2.02", "N–In 2.02", "N–In 2.02", "N–In 2.03", "N–In 2.05", "N–In 2.09", "N–In 2.17"]}, "at_the_highest_point_r2SCAN": {"on_the_coarser_mesh_mJ_per_m2": 1441, "nearest_inequivalent_atoms": [{"element": "N", "height_ang": -3.32, "neighbours_ang": "1 In at 2.156, 3 In at 2.168", "bader_charge_e": -1.56}, {"element": "In", "height_ang": -2.6, "neighbours_ang": "1 N at 2.126, 3 N at 2.168", "bader_charge_e": 1.56}, {"element": "N", "height_ang": -0.48, "neighbours_ang": "2 In at 2.015, 1 In at 2.126", "bader_charge_e": -1.53}, {"element": "In", "height_ang": 0.48, "neighbours_ang": "2 N at 2.015, 1 N at 2.158", "bader_charge_e": 1.46}, {"element": "N", "height_ang": 2.64, "neighbours_ang": "1 In at 2.158, 3 In at 2.169", "bader_charge_e": -1.55}, {"element": "In", "height_ang": 3.35, "neighbours_ang": "1 N at 2.159, 3 N at 2.169", "bader_charge_e": 1.52}], "cell_ang": [[3.548, 0.0, 0.0], [1.774, 3.072, 0.0], [0.0, 1.024, 23.149]], "atoms_ang": ["In 1.774 1.024 0.295", "N 1.774 1.024 2.456", "In 3.548 2.048 3.161", "N 3.548 2.048 5.320", "In 1.774 1.024 6.028", "N 1.774 1.024 8.184", "In 3.548 2.048 8.896", "N 3.548 2.048 11.022", "In 1.774 2.048 11.978", "N 1.774 2.048 14.136", "In 3.548 3.072 14.849", "N 3.548 3.072 17.008", "In 1.774 2.048 17.714", "N 1.774 2.048 19.875", "In 3.548 3.072 20.579", "N 3.548 3.072 22.741"]}}, "energy_at_the_straight_path's_end_mJ_per_m2": {"r2SCAN": 70.0, "HSE06": 85.4, "PBEsol": 56.8, "LDA": 55.8}, "perfect_crystal_r2SCAN": {"space_group": "P6_3mc (186)", "unstrained_cell_to_which_the_indices_refer": {"a_ang": 3.548, "b_ang": 3.548, "c_ang": 5.722, "alpha": 90.0, "beta": 90.0, "gamma": 120.0}, "bulk_modulus_at_fixed_shape_and_sites_GPa": 140, "unstrained_gap_eV": 0.08, "atoms": [{"element": "In", "neighbours_ang": "3 N at 2.162, 1 N at 2.170", "bader_charge_e": 1.53}, {"element": "N", "neighbours_ang": "3 In at 2.162, 1 In at 2.170", "bader_charge_e": -1.56}]}, "notes_on_the_results": {"doubts": ["In HSE06 the DFT code warned of gap_may_close. That is a numerical caution on a cell with little or no gap, and not a finding."]}, "run_times": ["r²SCAN relaxation of the perfect crystal, in the DFT code (4 atoms): 14 s on 8 vCPUs (AMD EPYC).", "a search of paths of slip on the learned potential PET-MAD (8 atoms): 15 s on 16 vCPUs (AMD EPYC).", "r²SCAN single points of the perfect crystal, in the DFT code (16 atoms): 78 s on 8 vCPUs (Intel Xeon).", "r²SCAN relaxations and single points along a slip, in the DFT code (16 atoms): 903 s on 16 vCPUs (AMD EPYC 9R45).", "r²SCAN relaxations and single points along a slip, in the DFT code, in which at least one calculation stopped for want of memory (16 atoms): 236 s on 16 vCPUs (AMD EPYC 9R45).", "HSE06 single points on r²SCAN's structures, in the DFT code (16 atoms): 664 s on 16 vCPUs (Intel Xeon).", "PBEsol search for the perfect crystal's volume, in the DFT code (4 atoms): 5 s on 8 vCPUs (AMD EPYC).", "PBEsol single points on r²SCAN's structures, in the DFT code (16 atoms): 92 s on 16 vCPUs (AMD EPYC).", "LDA search for the perfect crystal's volume, in the DFT code (4 atoms): 6 s on 8 vCPUs (AMD EPYC).", "LDA single points on r²SCAN's structures, in the DFT code (16 atoms): 193 s on 16 vCPUs (Intel Xeon 6975P-C)."]}